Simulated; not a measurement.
{"material": "P6₃mc GaN(10-10) on R-3m Sr₃P₂O₈(0001)", "family": "junctions of semiconductors and insulators", "design": {"substrate": "Sr3P2O8", "film": "GaN", "fit": 1}, "method": "One abrupt interface between two stoichiometric slabs in vacuum, at 0 K, with the film strained to the substrate. Indices are on the axes of each space group's standard setting. Each crystal was relaxed beforehand in r²SCAN+rVV10 in VASP. The learned potential PET-MAD ranked its faces and endings, and with D3 chose the arrangement, and but for magnetic metals and some other magnets set the film's thinning and inner displacements and each slab's far face, which DFT holds as they are. r²SCAN+rVV10 in our DFT code (PAW, 480 eV, dipole correction) relaxed up to 6 Å on each side of the interface, and the same atoms of each slab alone, for up to three pairs of endings. The values are those of the pair with the highest work of separation less the cost of its two cuts, which is the potential's less what the bare slabs gain in DFT. Band edges are those of the unstrained bulk crystals in HSE06, plus any spin–orbit shift from r²SCAN in VASP, lined up by the atoms' potentials in each slab's middle, and followed to the interface along any field there.", "check_against_measurements": {"summary": "The valence offsets were compared with published measurements on 103 pairs, whatever face was measured, and the conduction offsets on 40, many of them derived from measured gaps. They were 0.91 and 0.93 eV off (root mean square). Half of the valence offsets were within 0.38 eV, but 19 missed by over 1 eV, and the worst by 3.9 eV. Sorted afterwards, those with a face that is said to be made neutral by a partly filled plane, or with a warning of a field, did no better than predicting no change, and those with a gap of over 6 eV were about 1.2 eV off. The work and the dipole are unchecked. About a fifth of the library was added after this comparison: most of its magnets, ordered alloys and semimetals, every crystal of over 24 atoms, and those with Pr, Nd or a noble gas.", "properties": {"valence offset": {"bar": "missed, with a mean error in a change of 0.92 eV, against a bar of 0.35 and 1.76 for predicting no change", "least_change_taken_as_resolved": "0.95 eV"}, "conduction offset": {"bar": "missed, with a mean error in a change of 0.70 eV, against a bar of 0.35 and 1.42 for predicting no change", "least_change_taken_as_resolved": "0.95 eV"}}}, "known_limit": "Our DFT code often warns that a k-mesh, which is shifted off Γ, lacks the crystal's symmetry. For 107 bulk crystals with that warning, the HSE06 gaps were within 0.1 eV of VASP's. Its effect on the slabs is untested.", "warnings": ["Nothing tests how far the two crystals would react in time, or whether this interface could be grown. Other faces, endings or oxygen contents can give very different values."], "caution": "Some of these results are doubtful; see the notes after them.", "substrate": {"formula": "Sr3P2O8", "space_group": "R-3m", "lattice_lengths_A": [5.363, 5.363, 19.742], "face": "(0001)", "cells_in_the_ending": 1, "outer_planes_before_relaxing": "Sr, O₃ at 0.5 Å, P at 1.1 Å, SrO₂ at 2.5 Å", "on_the_relaxed_bare_face": "each element's outermost atom lies at a depth of 0.0 Å for Sr, 0.4 Å for O and 0.9 Å for P", "hse06_gap_eV": 7.53, "r2scan_rvv10_gap_without_spin_orbit_coupling_eV": 6.48, "spin_orbit_coupling_included": true, "bare_ionisation_energy_eV": 5.42, "bare_electron_affinity_eV": -2.12}, "film": {"formula": "GaN", "space_group": "P6_3mc", "lattice_lengths_A": [3.182, 3.182, 5.183], "face": "(10-10)", "cells_in_the_ending": 1, "outer_planes_before_relaxing": "GaN, GaN at 0.9 Å, GaN at 2.8 Å", "on_the_relaxed_bare_face": "each element's outermost atom lies at a depth of 0.0 Å for N and 0.3 Å for Ga", "note": "The lattice lengths are the unstrained crystal's, and the bare levels the strained film's.", "hse06_gap_eV": 3.2, "r2scan_rvv10_gap_without_spin_orbit_coupling_eV": 2.32, "spin_orbit_coupling_included": true, "bare_ionisation_energy_eV": 6.61, "bare_electron_affinity_eV": 3.41}, "fit": "3 cells of GaN(10-10) on 2 of Sr₃P₂O₈(0001), with [0001] along [1-210], in 49.8 Å² and 162 atoms; the film is strained by +3.5% and −2.7% in the plane and +0.1% along its normal", "values": {"valence_offset_eV": 2.73, "conduction_offset_eV": -1.61, "work_of_separation_J_per_m2": 0.85, "shortest_distance_across_A": 1.98, "interface_dipole_eV": 3.92, "alignment": "straddling (type I), with the lower conduction edge in GaN and the higher valence edge in GaN"}, "standard_errors": {}, "definitions": {"valence_offset_eV": "The film's valence edge less the substrate's.", "conduction_offset_eV": "The film's conduction edge less the substrate's.", "work_of_separation_J_per_m2": "The energy to part the interface into two relaxed slabs, with the film still strained.", "shortest_distance_across_A": "The shortest distance between an atom of the substrate and one of the film.", "interface_dipole_eV": "How far joining raises the film's levels against the substrate's, from where a common vacuum level puts them."}, "search": ["the learned potential PET-MAD, with D3's dispersion, relaxed 32 placings, and has a work of separation of 0.89 J/m² for this one", "Sr₃P₂O₈ ends, before relaxing and in one cell of its face, in Sr, O₃ at 0.5 Å, P at 1.1 Å, SrO₂ at 2.5 Å", "GaN ends, before relaxing and in one cell of its face, in GaN, GaN at 0.9 Å, GaN at 2.8 Å"], "other_endings": [], "bonding": "shortest distance across 1.98 Å (Ga–O, the film's atom first); contacts within 1.17 times their covalent radii and 0.7 Å of both atoms' shortest: Ga–O 4.0 per nm² at 1.98–1.99 Å, N–Sr 6.0 per nm² at 2.59–3.01 Å, Ga–Sr 2.0 per nm² at 3.20 Å", "structure": {"cell_A": [[5.363, 0.0, 0.0], [0.0, 9.289, 0.0], [0.0, 0.0, 51.2]], "symbols": "Sr O O O P O Sr O P O O O Sr Sr O O O P O Sr O P O O O Sr Sr O O O P O Sr O P O O O Sr Sr O O O P O Sr O P O O O Sr Sr O O O P O Sr O P O O O Sr Sr O O O P O Sr O P O O O Sr Ga N Ga N Ga N Ga N Ga N Ga N Ga N Ga N Ga N Ga N Ga N Ga N Ga N Ga N Ga N Ga N Ga N Ga N Ga N Ga N Ga N Ga N Ga N Ga N Ga N Ga N Ga N Ga N Ga N Ga N Ga N Ga N Ga N Ga N Ga N Ga N Ga N Ga N Ga N Ga N Ga N Ga N", "substrate_atoms": 78, "positions_from_the_learned_potential_A": [[0.0, 9.29, 6.59], [3.94, 2.27, 6.96], [1.43, 2.28, 6.96], [2.67, 0.1, 6.95], [2.68, 1.55, 7.49], [5.36, 9.28, 8.89], [0.0, 3.1, 8.9], [2.68, 1.54, 9.03], [5.36, 9.29, 10.43], [1.42, 3.92, 10.94], [3.94, 3.91, 10.94], [0.0, 1.46, 10.93], [2.68, 1.55, 11.46], [-0.0, 3.1, 13.01], [1.26, 0.73, 13.55], [4.11, 0.73, 13.55], [2.68, 3.19, 13.55], [2.68, 4.64, 14.08], [0.0, 3.1, 15.45], [2.68, 1.55, 15.53], [2.68, 4.64, 15.61], [0.0, 3.1, 16.98], [4.11, 2.37, 17.5], [1.26, 2.37, 17.5], [-0.0, 4.55, 17.5], [2.68, 4.64, 18.04], [2.68, 1.55, 19.59], [1.18, 3.89, 20.31], [4.05, 3.84, 20.13], [5.32, 1.67, 20.13], [5.28, 3.11, 20.72], [2.3, 1.36, 21.95], [5.27, 0.08, 22.09], [5.1, 3.05, 22.24], [2.4, 1.42, 23.48], [1.2, 0.69, 24.12], [3.7, 0.7, 23.92], [2.46, 2.87, 23.96], [4.81, 2.76, 24.76], [2.68, 4.64, 6.59], [1.26, 6.91, 6.96], [4.12, 6.93, 6.96], [5.35, 4.75, 6.95], [5.36, 6.19, 7.49], [2.68, 4.64, 8.89], [2.68, 7.75, 8.9], [5.36, 6.18, 9.03], [2.68, 4.64, 10.43], [4.1, 8.56, 10.94], [1.26, 8.56, 10.94], [2.68, 6.1, 10.93], [5.36, 6.19, 11.46], [2.68, 7.74, 13.01], [3.94, 5.37, 13.55], [1.42, 5.37, 13.55], [-0.0, 7.84, 13.55], [5.36, 9.29, 14.08], [2.68, 7.74, 15.45], [5.36, 6.19, 15.53], [5.36, 9.29, 15.61], [2.68, 7.74, 16.98], [1.42, 7.02, 17.5], [3.94, 7.02, 17.5], [2.68, 9.19, 17.5], [-0.0, 9.29, 18.04], [5.36, 6.19, 19.59], [3.94, 8.49, 19.99], [1.43, 8.31, 20.34], [2.79, 6.24, 20.14], [2.8, 7.69, 20.68], [1.11, 6.12, 23.29], [2.77, 4.64, 22.27], [3.17, 7.66, 22.16], [0.24, 5.93, 24.53], [4.16, 5.64, 24.16], [0.79, 4.79, 25.43], [0.4, 7.28, 25.33], [2.85, 7.76, 24.7], [2.81, 6.05, 44.34], [1.02, 6.05, 44.61], [0.33, 4.5, 43.8], [3.72, 4.5, 43.73], [2.97, 4.5, 41.83], [1.01, 4.5, 41.89], [0.33, 2.95, 40.97], [3.7, 2.95, 40.95], [2.99, 6.05, 39.13], [1.01, 6.05, 39.14], [0.31, 4.5, 38.2], [3.69, 4.5, 38.19], [2.99, 4.5, 36.37], [1.01, 4.5, 36.38], [0.31, 2.95, 35.44], [3.69, 2.95, 35.43], [2.99, 6.05, 33.61], [1.01, 6.05, 33.62], [0.31, 4.5, 32.68], [3.69, 4.5, 32.67], [3.01, 4.5, 30.84], [1.02, 4.5, 30.86], [0.3, 2.97, 29.96], [3.69, 2.94, 29.92], [2.99, 6.02, 28.03], [1.01, 6.08, 28.13], [0.23, 4.56, 27.31], [3.73, 4.49, 27.19], [2.81, 9.14, 44.34], [1.02, 9.14, 44.61], [0.33, 7.59, 43.8], [3.72, 7.6, 43.73], [2.97, 7.6, 41.83], [1.01, 7.59, 41.89], [0.33, 6.05, 40.97], [3.7, 6.05, 40.95], [2.99, 9.15, 39.13], [1.01, 9.14, 39.14], [0.31, 7.59, 38.2], [3.69, 7.6, 38.19], [2.99, 7.6, 36.37], [1.01, 7.6, 36.38], [0.31, 6.05, 35.44], [3.69, 6.05, 35.43], [2.99, 9.15, 33.61], [1.01, 9.14, 33.62], [0.31, 7.59, 32.68], [3.69, 7.6, 32.67], [3.0, 7.59, 30.84], [1.02, 7.59, 30.87], [0.3, 6.05, 29.94], [3.69, 6.05, 29.92], [3.01, 9.15, 28.04], [1.02, 9.09, 28.07], [0.13, 7.55, 27.26], [3.62, 7.6, 27.18], [2.81, 2.95, 44.34], [1.02, 2.95, 44.61], [0.33, 1.4, 43.8], [3.72, 1.4, 43.73], [2.97, 1.4, 41.83], [1.01, 1.4, 41.89], [0.33, 9.14, 40.97], [3.7, 9.14, 40.95], [2.99, 2.95, 39.13], [1.01, 2.95, 39.14], [0.31, 1.4, 38.2], [3.69, 1.4, 38.19], [2.99, 1.4, 36.37], [1.01, 1.4, 36.38], [0.31, 9.14, 35.44], [3.69, 9.15, 35.43], [2.99, 2.95, 33.61], [1.01, 2.95, 33.62], [0.31, 1.4, 32.68], [3.69, 1.4, 32.67], [3.0, 1.41, 30.84], [1.01, 1.4, 30.84], [0.3, 9.11, 29.96], [3.69, 9.15, 29.91], [3.04, 2.97, 28.02], [1.05, 2.96, 28.07], [0.17, 1.38, 27.57], [3.75, 1.41, 27.16]], "relaxed_positions_A": [[0.0, 9.29, 6.59], [3.94, 2.27, 6.96], [1.43, 2.28, 6.96], [2.67, 0.1, 6.95], [2.68, 1.55, 7.49], [5.36, 9.28, 8.89], [0.0, 3.1, 8.9], [2.68, 1.54, 9.03], [5.36, 9.29, 10.43], [1.42, 3.92, 10.94], [3.94, 3.91, 10.94], [0.0, 1.46, 10.93], [2.68, 1.55, 11.46], [0.0, 3.1, 13.01], [1.26, 0.73, 13.55], [4.11, 0.73, 13.55], [2.68, 3.19, 13.55], [2.68, 4.64, 14.08], [0.0, 3.1, 15.45], [2.68, 1.55, 15.53], [2.68, 4.64, 15.61], [0.0, 3.1, 16.98], [4.11, 2.37, 17.5], [1.26, 2.37, 17.5], [0.0, 4.55, 17.5], [2.68, 4.64, 18.04], [2.68, 1.55, 19.59], [1.19, 3.89, 20.29], [4.05, 3.85, 20.1], [5.32, 1.67, 20.1], [5.28, 3.11, 20.7], [2.31, 1.35, 21.93], [5.23, 0.11, 22.09], [5.09, 3.04, 22.22], [2.38, 1.42, 23.47], [1.19, 0.68, 24.1], [3.69, 0.71, 23.92], [2.44, 2.87, 23.94], [4.71, 2.8, 24.82], [2.68, 4.64, 6.59], [1.26, 6.91, 6.96], [4.12, 6.93, 6.96], [5.35, 4.75, 6.95], [5.36, 6.19, 7.49], [2.68, 4.64, 8.89], [2.68, 7.75, 8.9], [5.36, 6.18, 9.03], [2.68, 4.64, 10.43], [4.1, 8.56, 10.94], [1.26, 8.56, 10.94], [2.68, 6.1, 10.93], [5.36, 6.19, 11.46], [2.68, 7.74, 13.01], [3.94, 5.37, 13.55], [1.42, 5.37, 13.55], [0.0, 7.84, 13.55], [5.36, 9.29, 14.08], [2.68, 7.74, 15.45], [5.36, 6.19, 15.53], [5.36, 9.29, 15.61], [2.68, 7.74, 16.98], [1.42, 7.02, 17.5], [3.94, 7.02, 17.5], [2.68, 9.19, 17.5], [0.0, 9.29, 18.04], [5.36, 6.19, 19.59], [3.92, 8.51, 19.97], [1.41, 8.31, 20.34], [2.78, 6.24, 20.13], [2.79, 7.7, 20.67], [1.11, 6.09, 23.25], [2.77, 4.63, 22.26], [3.18, 7.67, 22.14], [0.26, 5.91, 24.5], [4.17, 5.63, 24.15], [0.81, 4.77, 25.4], [0.43, 7.26, 25.3], [2.87, 7.76, 24.69], [2.85, 6.02, 44.33], [1.06, 6.02, 44.59], [0.37, 4.47, 43.78], [3.76, 4.47, 43.71], [3.01, 4.47, 41.81], [1.05, 4.47, 41.87], [0.37, 2.92, 40.95], [3.74, 2.92, 40.93], [3.03, 6.02, 39.11], [1.05, 6.02, 39.12], [0.35, 4.47, 38.18], [3.73, 4.47, 38.17], [3.03, 4.47, 36.35], [1.05, 4.47, 36.36], [0.35, 2.92, 35.42], [3.73, 2.92, 35.41], [3.03, 6.02, 33.59], [1.05, 6.02, 33.6], [0.35, 4.47, 32.66], [3.73, 4.47, 32.65], [3.05, 4.47, 30.82], [1.06, 4.47, 30.84], [0.34, 2.94, 29.94], [3.73, 2.92, 29.9], [3.04, 5.99, 28.0], [1.06, 6.05, 28.11], [0.28, 4.54, 27.3], [3.78, 4.45, 27.15], [2.85, 9.11, 44.33], [1.06, 9.11, 44.59], [0.37, 7.56, 43.78], [3.76, 7.57, 43.71], [3.01, 7.57, 41.81], [1.05, 7.56, 41.87], [0.37, 6.02, 40.95], [3.74, 6.02, 40.93], [3.03, 9.11, 39.11], [1.05, 9.11, 39.12], [0.35, 7.56, 38.18], [3.73, 7.57, 38.17], [3.03, 7.57, 36.35], [1.05, 7.56, 36.36], [0.35, 6.01, 35.42], [3.73, 6.02, 35.41], [3.03, 9.11, 33.59], [1.05, 9.11, 33.6], [0.35, 7.56, 32.66], [3.73, 7.57, 32.65], [3.04, 7.56, 30.82], [1.06, 7.56, 30.85], [0.34, 6.02, 29.92], [3.73, 6.02, 29.89], [3.05, 9.12, 28.02], [1.06, 9.06, 28.05], [0.17, 7.53, 27.24], [3.66, 7.57, 27.15], [2.85, 2.92, 44.33], [1.06, 2.92, 44.59], [0.37, 1.37, 43.78], [3.76, 1.37, 43.71], [3.01, 1.37, 41.81], [1.05, 1.37, 41.87], [0.37, 9.11, 40.95], [3.74, 9.11, 40.93], [3.03, 2.92, 39.11], [1.05, 2.92, 39.12], [0.35, 1.37, 38.18], [3.73, 1.37, 38.17], [3.03, 1.37, 36.35], [1.05, 1.37, 36.36], [0.35, 9.11, 35.42], [3.73, 9.12, 35.41], [3.03, 2.92, 33.59], [1.05, 2.92, 33.6], [0.35, 1.37, 32.66], [3.73, 1.37, 32.65], [3.04, 1.37, 30.82], [1.05, 1.37, 30.82], [0.34, 9.09, 29.94], [3.73, 9.12, 29.89], [3.07, 2.94, 28.01], [1.09, 2.93, 28.04], [0.21, 1.34, 27.54], [3.78, 1.38, 27.13]], "largest_force_eV_per_A": 0.071}, "notes_on_the_results": {"warnings": ["The joined cell has rearranged, moving an atom of O in Sr₃P₂O₈ by 1.7 Å, and another search could end elsewhere."]}, "run_times": ["structure search with the learned potential PET-MAD and D3 (162 atoms): 435 s on 16 vCPUs (AMD EPYC).", "r²SCAN+rVV10 potentials and edges of a bulk crystal in our DFT code, 2 runs (4 to 13 atoms): 6 s each on 16 vCPUs (AMD EPYC, Intel Xeon).", "HSE06 band edges of a bulk crystal in our DFT code, 2 runs (4 to 13 atoms): 9 to 11 s each on 16 vCPUs (AMD EPYC, Intel Xeon).", "r²SCAN+rVV10 relaxation of a slab in our DFT code, 3 runs (78 to 162 atoms): 55 to 1,846 s each on 16 vCPUs (AMD EPYC, Intel Xeon).", "r²SCAN+rVV10 single point of a slab in our DFT code, 3 runs (78 to 162 atoms): 22 to 168 s each on 16 vCPUs (AMD EPYC)."]}